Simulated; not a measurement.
{"formula": "CsNpO4", "space_group": "P2_1/c", "property": "orbital make-up of the electronic states", "method": {"name": "r²SCAN, with Löwdin's projections of the states", "program": "our DFT code", "known_error": "In our tests on 61 crystals, our DFT code and VASP agreed within 0.05 eV on a centre and 1 point on a share nine times in ten, but another choice of orbitals often changes a share by 10 to 60% of itself, and typically moves a centre by 0.1 eV, or by 0.3 for an early metal's d and 0.7 for a metal's p."}, "notes": ["Our DFT code projects the states on free atoms' orbitals, made orthogonal by Löwdin's method, and our own script averages over energy, so counts and shares are approximate.", "A shell's centre is the mean energy of the middle 80% of its filled states, over all its element's atoms, and its marks are the means around their 10% and 90% points. Its count includes its share of the bonds, so a formally empty shell has one too.", "What a shell has below the lowest energy that is counted, as in the 2s bands of N, O and F, is left out, so its count can be short.", "Energies are from the valence-band top, and states are counted down to −12 eV, or −17 for Cs 5p. A shell may have gaps between its marks, so its centre is a mean and needn't be a level. Weight in a distant band can pull a mark far out, and the centre too.", "In reality the 5f states of Np are much changed by spin–orbit coupling and by correlation, which are left out, so their figures are only a rough guide.", "The shares of the highest filled and the lowest empty state are means over any states that are degenerate with them. Those within 0.3 eV can differ, since a flatter band nearby can outweigh that state.", "The rest of the states lies in shells that aren't named, such as most elements' outer s, or in no orbital, as between the atoms. Most metals' empty p shells aren't projected on, so their neighbours' counts and shares take in part of that weight.", "The empty d shell of Cs isn't projected on, so the other atoms' shares take in part of that weight.", "The d shell of Np is wide enough to take in part of the neighbours' states, so its weight in the filled states can be too high.", "These states are calculated without spin–orbit coupling, which would split Cs 5p.", "The remaining notes are on the crystal's structure and ground state.", "Where empty 5f levels set the gap, that in r²SCAN can be far narrower than a hybrid functional's, and we haven't tested it against measurement.", "With spin–orbit coupling a gap in r²SCAN is usually too narrow, so it needn't be nearer the real one than the gap without."], "values": {"filled_shells": {"Cs 5p": {"electrons_per_atom": 5.9, "centre_eV": -6.38, "lower_mark_eV": -6.7, "upper_mark_eV": -5.3}, "Np 6d": {"electrons_per_atom": 1.7, "centre_eV": -3.27, "lower_mark_eV": -4.5, "upper_mark_eV": -2.1}, "Np 5f": {"electrons_per_atom": 3.6, "centre_eV": -1.95, "lower_mark_eV": -3.1, "upper_mark_eV": -0.4}, "O 2p": {"electrons_per_atom": 4.4, "centre_eV": -2.23, "lower_mark_eV": -3.8, "upper_mark_eV": -0.5}}, "shares_within_0.3_eV_of_the_valence_band_top_percent": {"O 2p": 69, "Np 5f": 22, "the rest": 8}, "shares_within_0.3_eV_of_the_conduction_band_bottom_percent": {"Np 5f": 99}, "shares_of_the_highest_filled_state_percent": {"O 2p": 61, "Np 5f": 29, "the rest": 10}, "shares_of_the_lowest_empty_state_percent": {"Np 5f": 100}}, "structure": {"cell": {"a": 6.479, "b": 8.29, "c": 8.361, "beta": 91.09}, "sites": [["Cs", "4e", 0.4798, 0.2161, 0.2463], ["Np", "2a", 0, 0, 0], ["Np", "2c", 0, 0, 0.5], ["O", "4e", 0.0698, 0.5135, 0.2293], ["O", "4e", 0.0877, 0.2273, 0.0028], ["O", "4e", 0.2671, 0.5588, 0.5418], ["O", "4e", 0.2683, 0.5456, 0.955]], "relaxed_in": "r²SCAN", "starting_structure": "a guess, made by putting other elements into another crystal's structure, and relaxing or resizing it with learned potentials"}, "ground_state": {"method": "r²SCAN", "program": "our DFT code", "energy_above_hull_meV_per_atom": 0, "magnetic_order": "none"}, "notes_on_the_results": {"notes": ["The highest energy at which Cs 5p holds most of the states is −5.98 eV, and the next band begins 1.70 eV above that."]}, "run_times": {"this_property": ["Our DFT code, r²SCAN single point with density of states (24 atoms, 36 k-points, 441-point k-mesh for the density of states): 84 s on 16 vCPUs (Intel Xeon)."]}}